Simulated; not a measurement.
{"material": "Pm-3m LaMg(110) on Pnma LaLuO₃(100)", "family": "metals on semiconductors and insulators", "design": {"substrate": "LaLuO3", "film": "LaMg", "fit": 1}, "method": "One abrupt interface between two stoichiometric slabs in vacuum, at 0 K, with the film strained to the substrate. Indices are on the axes of each space group's standard setting. Each crystal was relaxed beforehand in r²SCAN+rVV10 in VASP. The learned potential PET-MAD ranked its faces and endings, and with D3 chose the arrangement, and but for magnetic metals and some other magnets set the film's thinning and inner displacements and each slab's far face, which DFT holds as they are. r²SCAN+rVV10 in our DFT code (PAW, 480 eV, dipole correction) relaxed up to 6 Å on each side of the interface, and the same atoms of each slab alone, for up to three pairs of endings. The values are those of the pair with the highest work of separation less the cost of its two cuts, which is the potential's less what the bare slabs gain in DFT. Band edges are those of the unstrained bulk crystals in HSE06, plus any spin–orbit shift from r²SCAN in VASP, lined up by the atoms' potentials in each slab's middle, and followed to the interface along any field there.", "check_against_measurements": {"summary": "The barriers were compared with published measurements on 249 pairs, whatever face was measured and with a pair's two barriers related by its measured gap, and were 0.45 eV off for electrons and 0.53 for holes (root mean square), with the largest misses on wide gaps. Their differences between two substrates under one metal beat predicting none, though for electrons only narrowly without the gaps of over 5 eV, but those between two metals on one substrate didn't: they were 0.44 eV off against 0.38, though 70% of those measured at 0.2 eV or more had the right sign. The works were compared with those of 62 pairs, mostly from liquid drops on ceramics or glass and then raised by 28% (the median by which the solid metals' calculated surface energies exceed their liquids' measured surface tensions), and were 0.76 J/m² too high on average, most of all on nitrides, SiC and diamond, and their differences were worse than predicting none (1.04 against 0.54 J/m²). The dipole is unchecked. Where two metals' barriers were calculated to differ by 0.65 eV or more, the measured difference was typically a third of that, so a ranking of metals is the calculation's, and may not hold in real contacts. The 25 electron barriers that were calculated at 0.6 eV or less, with 1.5 eV or more for holes, were 0.5 eV too low on average. About a fifth of the library was added after this comparison: most of its magnets, ordered alloys and semimetals, every crystal of over 24 atoms, and those with Pr, Nd or a noble gas. Eleven electron barriers with those metals, seven of them Cr's, were then 0.77 eV off, or 0.43 without Cr on BN, which was 2.2 eV too low. Three more were stopped unfinished.", "properties": {"electron barrier": {"bar": "missed, with an error in a change of substrate of 0.63 eV, against a bar of 0.40 and 1.31 for predicting no change", "least_change_taken_as_resolved": "0.65 eV"}, "hole barrier": {"bar": "missed, with an error in a change of substrate of 0.80 eV, against a bar of 0.40 and 1.71 for predicting no change", "least_change_taken_as_resolved": "0.8 eV"}}, "failed": {"a barrier's change between two metals on one substrate": "an error of 0.44 eV, against a bar of 0.40 and 0.38 for predicting no change", "work of separation": "an error in a change of 1.04 J/m², against a bar of 0.45 and 0.54 for predicting no change"}}, "known_limit": "Against measurements of liquid metals on crystals with a gap, this method's works of separation did worse than predicting no change. They are those of ideal, clean faces, and can be many times the measured ones, above all on diamond, SiC and nitrides. Where our DFT code holds a lanthanide's 4f shell in the core, it uses pslibrary's PAW files with an added f projector. That projector was set by agreement with VASP, so a repeat in VASP isn't wholly independent.", "warnings": ["The 4f electrons of Lu are held in the core, as for a trivalent atom, by pslibrary's PAW files with an added f projector that was set by agreement with VASP.", "Nothing tests how far the two crystals would react in time, or whether this interface could be grown. Other faces, endings or oxygen contents can give very different values."], "caution": "Some of these results are doubtful; see the notes after them.", "substrate": {"formula": "LaLuO3", "space_group": "Pnma", "lattice_lengths_A": [5.956, 8.295, 5.778], "face": "(100)", "cells_in_the_ending": 1, "outer_planes_before_relaxing": "O₂, LaLu₂O at 1.0 Å, LaO at 1.5 Å, O₂ at 2.3 Å", "on_the_relaxed_bare_face": "each element's outermost atom lies at a depth of 0.0 Å for O, 0.7 Å for La and 0.9 Å for Lu", "hse06_gap_eV": 6.56, "r2scan_rvv10_gap_without_spin_orbit_coupling_eV": 5.11, "spin_orbit_coupling_included": true, "bare_ionisation_energy_eV": 6.6, "bare_electron_affinity_eV": 0.04}, "film": {"formula": "LaMg", "space_group": "Pm-3m", "lattice_lengths_A": [3.963, 3.963, 3.963], "face": "(110)", "cells_in_the_ending": 1, "outer_planes_before_relaxing": "LaMg, LaMg at 2.8 Å", "on_the_relaxed_bare_face": "each element's outermost atom lies at a depth of 0.0 Å for Mg and 0.2 Å for La", "note": "The lattice lengths are the unstrained crystal's, and the bare levels the strained film's.", "bare_work_function_eV": 3.31}, "fit": "2 cells of LaMg(110) on 1 of LaLuO₃(100), with [1-10] along [001], in 47.9 Å² and 90 atoms; the film is strained by +4.7% and +3.1% in the plane and −2.3% along its normal", "values": {"electron_barrier_eV": 1.79, "hole_barrier_eV": 4.77, "work_of_separation_J_per_m2": 1.57, "shortest_distance_across_A": 2.27, "interface_dipole_eV": 1.49}, "standard_errors": {}, "definitions": {"electron_barrier_eV": "The substrate's conduction edge less the Fermi level.", "hole_barrier_eV": "The Fermi level less the substrate's valence edge.", "work_of_separation_J_per_m2": "The energy to part the interface into two relaxed slabs, with the film still strained.", "shortest_distance_across_A": "The shortest distance between an atom of the substrate and one of the film.", "interface_dipole_eV": "How far joining raises the film's levels against the substrate's, from where a common vacuum level puts them."}, "search": ["the learned potential PET-MAD, with D3's dispersion, relaxed 32 placings, and has a work of separation of 1.64 J/m² for this one", "LaLuO₃ ends, before relaxing and in one cell of its face, in O₂, LaLu₂O at 1.0 Å, LaO at 1.5 Å, O₂ at 2.3 Å", "LaMg ends, before relaxing and in one cell of its face, in LaMg, LaMg at 2.8 Å"], "other_endings": [], "bonding": "shortest distance across 2.27 Å (Mg–O, the film's atom first); contacts within 1.17 times their covalent radii and 0.7 Å of both atoms' shortest: Mg–O 2.1 per nm² at 2.27 Å, La–O 4.2 per nm² at 2.28 Å, Mg–Lu 4.2 per nm² at 3.67 Å, Mg–La 2.1 per nm² at 3.77 Å", "structure": {"cell_A": [[5.778, 0.0, 0.0], [0.0, 8.295, 0.0], [0.0, 0.0, 46.08]], "symbols": "O O La O Lu Lu O La O O O O La O Lu Lu O La O O O O La O Lu Lu O La O O O O La O Lu Lu O La O O O O La O Lu Lu O La O O O O La O Lu Lu O La O O O O La O Lu Lu O La O O La Mg La Mg La Mg La Mg La Mg La Mg La Mg La Mg La Mg La Mg", "substrate_atoms": 70, "positions_from_the_learned_potential_A": [[3.69, 4.01, 6.75], [3.69, 0.13, 6.75], [2.97, 6.22, 7.4], [0.62, 2.07, 7.3], [5.63, 0.1, 7.65], [5.63, 4.05, 7.65], [5.24, 6.22, 7.81], [2.86, 2.08, 7.76], [1.67, 4.7, 8.79], [1.67, 7.74, 8.79], [4.71, 3.67, 9.48], [4.71, 0.48, 9.48], [0.13, 6.22, 10.24], [2.21, 2.07, 10.26], [2.87, 0.0, 10.56], [2.87, 4.14, 10.56], [3.55, 6.22, 10.81], [5.71, 2.07, 10.92], [1.13, 4.66, 11.76], [1.13, 7.78, 11.76], [4.02, 3.64, 12.39], [4.02, 0.51, 12.39], [2.81, 6.22, 13.28], [0.67, 2.07, 13.29], [0.0, 0.0, 13.57], [0.0, 4.15, 13.57], [5.1, 6.22, 13.85], [2.97, 2.07, 13.86], [1.76, 4.66, 14.74], [1.76, 7.78, 14.74], [4.65, 3.64, 15.37], [4.65, 0.51, 15.37], [0.08, 6.22, 16.26], [2.22, 2.07, 16.26], [2.89, 0.0, 16.55], [2.89, 4.15, 16.55], [3.56, 6.22, 16.83], [5.7, 2.07, 16.83], [1.13, 4.66, 17.72], [1.13, 7.78, 17.72], [4.02, 3.64, 18.35], [4.02, 0.51, 18.35], [2.81, 6.22, 19.23], [0.67, 2.07, 19.24], [0.0, 0.0, 19.52], [0.0, 4.15, 19.52], [5.1, 6.22, 19.81], [2.97, 2.07, 19.81], [1.76, 4.66, 20.7], [1.76, 7.78, 20.7], [4.62, 3.62, 21.31], [4.63, 0.51, 21.32], [0.09, 6.23, 22.21], [2.27, 2.07, 22.45], [2.89, 8.27, 22.48], [2.89, 4.18, 22.48], [3.57, 6.22, 22.79], [5.66, 2.08, 22.79], [1.14, 4.7, 23.75], [1.14, 7.75, 23.75], [4.11, 3.72, 24.27], [4.1, 0.41, 24.28], [2.84, 6.22, 25.16], [0.52, 2.07, 25.13], [0.02, 8.27, 25.57], [0.02, 4.17, 25.57], [5.14, 6.22, 26.02], [2.81, 2.07, 25.38], [2.05, 4.32, 26.41], [2.05, 8.11, 26.41], [2.6, 4.14, 39.28], [5.49, 6.21, 39.33], [5.49, 4.14, 36.67], [2.6, 6.21, 36.67], [2.59, 4.14, 33.94], [5.48, 6.22, 33.94], [5.36, 4.18, 31.21], [2.47, 6.21, 31.31], [2.42, 4.13, 28.62], [5.21, 6.21, 28.24], [2.6, 8.28, 39.28], [5.49, 2.06, 39.33], [5.49, 8.29, 36.67], [2.6, 2.07, 36.67], [2.59, 8.29, 33.94], [5.48, 2.07, 33.94], [5.36, 8.24, 31.21], [2.5, 2.06, 31.3], [2.42, 0.01, 28.62], [5.13, 2.07, 28.48]], "relaxed_positions_A": [[3.69, 4.01, 6.75], [3.69, 0.13, 6.75], [2.97, 6.22, 7.4], [0.62, 2.07, 7.3], [5.63, 0.1, 7.65], [5.63, 4.05, 7.65], [5.24, 6.22, 7.81], [2.86, 2.08, 7.76], [1.67, 4.7, 8.79], [1.67, 7.74, 8.79], [4.71, 3.67, 9.48], [4.71, 0.48, 9.48], [0.13, 6.22, 10.24], [2.21, 2.07, 10.26], [2.87, 0.0, 10.56], [2.87, 4.14, 10.56], [3.55, 6.22, 10.81], [5.71, 2.07, 10.92], [1.13, 4.66, 11.76], [1.13, 7.78, 11.76], [4.02, 3.64, 12.39], [4.02, 0.51, 12.39], [2.81, 6.22, 13.28], [0.67, 2.07, 13.29], [0.0, 0.0, 13.57], [0.0, 4.15, 13.57], [5.1, 6.22, 13.85], [2.97, 2.07, 13.86], [1.76, 4.66, 14.74], [1.76, 7.78, 14.74], [4.65, 3.64, 15.37], [4.65, 0.51, 15.37], [0.08, 6.22, 16.26], [2.22, 2.07, 16.26], [2.89, 0.0, 16.55], [2.89, 4.15, 16.55], [3.56, 6.22, 16.83], [5.7, 2.07, 16.83], [1.13, 4.66, 17.72], [1.13, 7.78, 17.72], [4.02, 3.64, 18.35], [4.02, 0.51, 18.35], [2.81, 6.22, 19.23], [0.67, 2.07, 19.24], [0.0, 0.0, 19.52], [0.0, 4.15, 19.52], [5.1, 6.22, 19.81], [2.97, 2.07, 19.81], [1.76, 4.66, 20.7], [1.76, 7.78, 20.7], [4.63, 3.64, 21.3], [4.63, 0.51, 21.3], [0.09, 6.22, 22.22], [2.26, 2.07, 22.32], [2.9, 8.28, 22.49], [2.9, 4.17, 22.49], [3.56, 6.22, 22.76], [5.69, 2.07, 22.78], [1.14, 4.67, 23.7], [1.14, 7.77, 23.7], [4.12, 3.73, 24.26], [4.12, 0.42, 24.26], [2.88, 6.22, 25.17], [0.56, 2.07, 25.09], [0.06, 8.27, 25.54], [0.06, 4.17, 25.54], [5.17, 6.22, 25.95], [2.85, 2.07, 25.46], [2.03, 4.36, 26.4], [2.03, 8.09, 26.4], [2.4, 4.14, 39.39], [5.29, 6.21, 39.44], [5.29, 4.14, 36.78], [2.4, 6.21, 36.78], [2.4, 4.14, 34.05], [5.29, 6.22, 34.05], [5.33, 4.17, 31.24], [2.43, 6.22, 31.39], [2.42, 4.12, 28.63], [5.23, 6.22, 28.22], [2.4, 8.29, 39.39], [5.29, 2.07, 39.44], [5.29, 8.29, 36.78], [2.4, 2.07, 36.78], [2.4, 8.29, 34.05], [5.29, 2.07, 34.05], [5.33, 8.27, 31.24], [2.5, 2.07, 31.39], [2.42, 0.02, 28.63], [5.13, 2.07, 28.46]], "largest_force_eV_per_A": 0.036}, "notes_on_the_results": {"warnings": ["The slab of LaLuO₃ carries a field, by which its levels are put 0.28 eV lower at the interface than in its middle. The values are less sure for that."]}, "run_times": ["structure search with the learned potential PET-MAD and D3 (90 atoms): 156 s on 16 vCPUs (Intel Xeon).", "r²SCAN+rVV10 potentials and edges of a bulk crystal in our DFT code (20 atoms): 13 s on 16 vCPUs (AMD EPYC).", "HSE06 band edges of a bulk crystal in our DFT code (20 atoms): 108 s on 60 vCPUs (AMD EPYC).", "r²SCAN+rVV10 relaxation of a slab in our DFT code, 3 runs (20 to 90 atoms): 104 to 2,243 s each on 16 vCPUs (AMD EPYC, Intel Xeon).", "r²SCAN+rVV10 single point of a slab in our DFT code, 3 runs (20 to 90 atoms): 57 to 1,356 s each on 16 vCPUs (Intel Xeon)."]}